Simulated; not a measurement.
{"film": "amorphous Ga–Zn oxide (Ga:Zn = 2:1)", "defect": "an added N₂ molecule", "method": "Plane-wave PAW DFT in our DFT code, at the one k-point (¼, ¼, ¼) and at the film's own fixed lattice. r²SCAN found the structures, with the middle of a smooth cutoff at 330 eV in the searches and then at 540 eV. HSE06, DD-PBE0 and HISS are single points at those structures, at 510 eV. DD-PBE0 has 1/ε∞ = 0.313 of exact exchange, by the film's calculated ε∞, and HISS is a double range-separated hybrid. An even number of electrons was relaxed without spin, and then tested for a lower magnetic state in r²SCAN, but not in the hybrids. \"HSE06, relaxed\" is no single point, but has each structure converged again in HSE06. At each charge DFT relaxed starting structures about the site. Where a first round of those gave a form of the wanted sort, with an even number of electrons, a learned potential proposed more. The lowest form of that sort was taken, which needn't be the lowest in the cell. Where hops were searched, it then settled, step by step, into any lower minimum that it reaches with its charge kept, either over less than 0.2 eV or, if that minimum is no hop away, by a way no higher than its lowest hop. The film wasn't annealed about it. Only whole, neutral N₂ was searched. The first starts lay within about 3.5 Å of the chosen O, and were followed wherever they relaxed to. No dispersion correction was added, which would lower a molecule's energy in the film. Its turning and rattling are treated as harmonic vibrations, which is crude in a wide void. A hop moves the defect by over 1.5 Å, or changes which anions are bonded to each other. It keeps its charge all the way, and in r²SCAN has a barrier back of at least 0.15 eV. Ways on which the charge leaves for a band weren't aimed at, and don't count. A hop may only cross the void that it's in, and leaving that can take several times as much, so the lowest doesn't show how mobile it is. It starts beside its cell's widest void, so the barriers to leaving that are probably higher than those between narrower places. A hop's barrier is r²SCAN's highest saddle over the start, with no zero-point energy or correction for images. Where it has several, those within 0.1 eV of that one were tested too, and some lower ones, as where its prefactor is large. Its rate adds the waiting time over any of them that lengthens the wait by a quarter or more in some method. An untested one may still be the slowest. A rate is along that one way, and counts no time in any minimum but the start. A hop's end may fall further. A single hop may be undone, so these aren't the activation energies of diffusion. Rates are from harmonic transition-state theory with quantum modes and no thermal expansion, times Skodje and Truhlar's tunnelling factor for a parabolic barrier. A prefactor is one saddle's rate divided by exp(−barrier/kT), so it includes the zero-point energy, which the barrier leaves out. Every method's rate has r²SCAN's prefactor, in which any other mode within 15 cm⁻¹ of zero counts as 15. A hop is a site's lowest of its sort in r²SCAN, even where the defect would sooner ionise. A site has no value where none of that sort was converged, and may have none where its search suggests a lower one, so those that have one needn't be typical. Nor has it one in a method in which the hop is shallow, with a filled level at its start or a counted saddle over the conduction edge or within 0.3 eV of it. Of a site's hops that end with the same sort of bonds among anions, only the lowest counts, and none does where a lower way was left unjoined. Two sites that lead to one form and hop count once. Each quantity is over the sites that have it in all the methods shown, if there are at least four, and a method that lacks over a fifth of its sites isn't shown. Any groups are by the metals about the defect's anion at the start.", "film's_making": "The film is modelled by 8 cubic, periodic and stoichiometric cells of 168 atoms, with no surface and no hydrogen of their own. A learned potential cooled each from a melt, at 10 K/ps from 1,900 to 700 K, at no pressure. r²SCAN relaxed the cells to zero pressure, though a cube keeps a shear stress of about 1 GPa, and aged them: it put a vacancy (neutral, and +2) or a proton at each O, or a hydride beside each metal atom, relaxed, undid that and relaxed again, and kept any form that was over 0.04 eV lower with no O–O or metal–metal bond. A wider search can still find lower ones. A sputtered or ALD film isn't made so, and its structure may differ.", "known_errors": {"hops": "At 14 sites of seven such defects in two compositions, r²SCAN's search was repeated with about twice the starts and paths. Two, of F and Cl in an O's place, found lower starts and hadn't ended. Of the others' 14 lowest barriers, eight stayed within 0.05 eV, and six fell, by 3 to 23%, so a lower hop is often missed. Converged again in cells four times as large, in r²SCAN at the lower cutoff, 13 barriers moved by 0.06 eV (root mean square; 4% of their mean), and one of them by about 20%. Another, which moves 26 atoms, didn't converge there. At the same structures, 94 r²SCAN barriers, none of them O₂'s, differed in VASP by 0.05 eV (root mean square; 4% of their mean), and the oxide ion's by 9%. Against the RPA at the same structures, 131 barriers of F, Cl, N₂ and the oxide ion differed by 8% in r²SCAN, 4% in HSE06, 5% in DD-PBE0 and 14% in HISS (root mean squares, over their mean of 1.3 eV). These defects' prefactors weren't tested, and nor was the harmonic approximation."}, "lab_check": {"hops": "We know of no measured barrier or rate that is surely this defect's, so these values are unchecked."}, "density_g/cm³": 5.08, "sites": "8 in 8 cells, each an O that was chosen beside its cell's widest void", "sites_at_which_a_hop_was_found,_by_charge": {"0": 8}, "the barrier of the lowest hop found at charge 0 (N₂ moves to another place), in eV": {"sites": 8, "mean": {"r²SCAN": 1.34, "HSE06": 1.41, "DD-PBE0": 1.41, "HISS": 1.44, "HSE06, relaxed": 1.41}, "standard_deviation": {"r²SCAN": 0.45, "HSE06": 0.52, "DD-PBE0": 0.54, "HISS": 0.6, "HSE06, relaxed": 0.52}, "least": {"r²SCAN": 0.72, "HSE06": 0.67, "DD-PBE0": 0.67, "HISS": 0.67, "HSE06, relaxed": 0.68}, "most": {"r²SCAN": 1.76, "HSE06": 1.9, "DD-PBE0": 2.0, "HISS": 2.28, "HSE06, relaxed": 1.91}}, "log10 of the rate per second of the lowest hop found at charge 0 (N₂ moves to another place), at 100 °C": {"sites": 8, "mean": {"r²SCAN": -6.0, "HSE06": -6.9, "DD-PBE0": -6.9, "HISS": -7.3, "HSE06, relaxed": -6.9}, "standard_deviation": {"r²SCAN": 6.6, "HSE06": 7.5, "DD-PBE0": 7.6, "HISS": 8.3, "HSE06, relaxed": 7.5}}, "log10 of the rate per second of the lowest hop found at charge 0 (N₂ moves to another place), at 250 °C": {"sites": 8, "mean": {"r²SCAN": -0.8, "HSE06": -1.4, "DD-PBE0": -1.4, "HISS": -1.7, "HSE06, relaxed": -1.4}, "standard_deviation": {"r²SCAN": 4.9, "HSE06": 5.6, "DD-PBE0": 5.6, "HISS": 6.1, "HSE06, relaxed": 5.6}}, "log10 of the rate per second of the lowest hop found at charge 0 (N₂ moves to another place), at 400 °C": {"sites": 8, "mean": {"r²SCAN": 2.1, "HSE06": 1.6, "DD-PBE0": 1.6, "HISS": 1.4, "HSE06, relaxed": 1.6}, "standard_deviation": {"r²SCAN": 4.0, "HSE06": 4.5, "DD-PBE0": 4.5, "HISS": 4.8, "HSE06, relaxed": 4.5}}}